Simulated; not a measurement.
{"what": "One Ar atom of 25 eV hits Si(111), with one H on each top Si atom, after 5.2 exchanges per nm² of H for Cl, along the normal, as an ion from a plasma would", "aimed_at": "a point 0.1 Å from the highest Si atom", "series": "Other records change one of the energy, the projectile, the angle, the aim and the surface.", "method": "Born–Oppenheimer dynamics on r²SCAN forces from plane-wave PAW DFT in VASP, at a cutoff of 400 eV, with the PAW files Si_GW, H_GW, Cl_h and Ar_GW, one k-point off Γ, Gaussian smearing of 0.08 eV and no dipole correction. Our script moved the atoms by velocity Verlet, with a varying time step. The slab was relaxed in r²SCAN, to forces of 0.03 eV/Å, and starts at rest, with no thermal or zero-point motion. The Ar arrives as a neutral atom with 25 eV far from the surface, and stands for an ion that has been neutralised on its way in. The atoms at the slab's back are on weak springs, with friction and a mass of at least 16 daltons, so that they take up the shock as a deep solid would. Atoms over 4.3 Å to the side of the first contact have a weaker friction, which takes up what would have spread sideways, unless the projectile has touched them or they're off their sites. Spin-polarised states are tried as atoms come loose. They're also tried every 70 steps while a bond is broken. If a trial's state is lower, and the atom or group that gains the moment is loose, that gets the difference back as motion, having been pulled back by too high a state. Otherwise the difference is lost. Whatever comes clear of the slab is taken out of the cell, and its energy is corrected for the rest of its way by calculating it and the slab apart. The run ends 60 fs after the last atom had 1 eV or was on its way out, or at a limit of time or steps. It goes on for up to 510 fs after the hardest collision while a halogen, or a projectile heavier than He, is driven in and most of the energy is potential, since it may then rebound. If a bond has changed, an atom other than H is over 2 Å from its place, or the slab has gained or lost an atom, it's then relaxed with its back held, which is a sudden quench.", "surface": "The slab was cut from the bulk crystal, with 3 bilayers and an H-capped back. The lowest bilayer and its H are held. The modified layer is the lowest of 8,326 structures that a search on learned potentials tried, of which r²SCAN+rVV10 in our DFT code relaxed and ranked the best. It needn't be the form that a plasma leaves. For this impact it was thickened by 3.1 Å of its crystal. The cell is Si₇₂Cl₆H₁₂, over 115 Å², and 13.7 Å thick. Here only 27 atoms count as its back, and the rest are free. Before the impact, as judged by distance, 6 of the cell's 6 Cl atoms are already bonded to the host (as 6 SiCl).", "known_errors": "This is one trajectory, and no yield or mean. The first collision changes smoothly with the aim and the energy, but what leaves and what damage stays can change wholly with a shift of a few tenths of an Å, as a real surface's vibrations would bring. The surface is undamaged, where one under a plasma is soon disordered. The electrons stay in their ground state, so an ion's neutralisation energy and any heating of the electrons are left out. Along the part of its path that lies no more than 1 Å outside the slab, Lindhard and Scharff's formula puts the projectile's loss to them at 1.0 eV (4% of its energy), which is only a rough guide for so slow an atom. The usual cells' sizes and frictions were tested with the learned potential NEP89 and a ZBL repulsion, on 780 impacts of Ar at 25 to 75 eV on 13 surfaces, against cells of about 800 to 1,500 atoms, which for the amorphous ones were wider but no deeper. The projectile's fate was the same in 97%, and the energy that it kept differed by a mean 0.4% of the impact's. Where either cell lost an atom off its top, both lost as many in about 70%. The counts of broken bonds differed by 28% of their mean. This sort of impact hasn't been checked against measurements.", "depths": "Depths count down from the host's top, which is the highest atom of its own elements in the slab at rest, outside any loose molecule, and are negative above that. Bonds are judged by distance.", "first_atoms_near_the_line_of_flight_in_r²SCAN": [{"atom": "H", "depth_Å": -1.49, "off_the_line_by_Å": 0.1, "bonded_to": "1 Si", "its_shortest_bond_Å": 1.49, "Bader_charge_e": -0.59}, {"atom": "Si", "depth_Å": 0.0, "off_the_line_by_Å": 0.1, "bonded_to": "3 Si and 1 H", "its_shortest_bond_Å": 1.49, "Bader_charge_e": 0.72}, {"atom": "Si", "depth_Å": 7.07, "off_the_line_by_Å": 0.1, "bonded_to": "4 Si", "its_shortest_bond_Å": 2.35}, {"atom": "Si", "depth_Å": 9.42, "off_the_line_by_Å": 0.1, "bonded_to": "4 Si", "its_shortest_bond_Å": 2.35}], "outcome_in_r²SCAN": "The Ar is reflected, and keeps 2.17 eV (8.7% of its energy). Knocked off the top: H. Once relaxed, atoms of the slab that have moved by over 1 Å: 1 Si (it began level with the host's top). The furthest move is 4.52 Å. Bonds between its remaining atoms that are broken: 3 Si–Si. New ones: 7 Si–Si (2.38 to 2.73 Å).", "the_trajectory_in_r²SCAN": {"fs": 374, "steps": 260, "the_projectile's_greatest_depth_Å": 0.08, "its_closest_approaches_Å": {"Cl": 3.17, "H": 1.26, "Si": 1.94}, "falls_to_a_lower_electronic_state": ["0.12 eV at 43 fs, of which 0.12 went back into motion"], "what_came_clear": [{"what": "H", "through": "the top", "clear_after_fs": 61, "from_depths_Å": [-1.5], "kinetic_energy_far_away_eV": 4.68, "degrees_from_the_normal": 38, "cost_of_the_rest_of_its_way_when_taken_out_eV": 0.02}, {"what": "Ar", "through": "the top", "clear_after_fs": 315, "kinetic_energy_far_away_eV": 2.17, "degrees_from_the_normal": 6, "turned_by_degrees": 174, "cost_of_the_rest_of_its_way_when_taken_out_eV": 0.05}], "greatest_kinetic_energy_of_one_of_the_slab's_atoms_eV": {"Si": {"in_the_trajectory": 6.98, "from_a_head-on_collision_of_two_free_atoms": 24.24}, "Cl": {"in_the_trajectory": 0.18, "from_a_head-on_collision_of_two_free_atoms": 24.91}, "H": {"in_the_trajectory": 7.11, "from_a_head-on_collision_of_two_free_atoms": 2.4}}, "where_the_energy_is_at_the_end_eV": {"the_motion_of_all_that_left": 6.85, "the_motion_of_all_that_stayed": 1.79, "potential_energy": 11.07, "taken_up_by_friction": 5.25, "lost_in_changes_of_electronic_state": 0.0, "lost_by_the_total's_error": 0.03}, "some_steps": {"columns": ["fs", "the projectile's depth, Å", "its kinetic energy, eV", "its nearest atom, Å", "the slab's kinetic energy, eV", "the potential energy, eV"], "rows": [[1.2, -4.44, 25.02, "H 2.96", 0.0, -0.02], [7.1, -3.79, 24.92, "H 2.32", 0.0, 0.08], [13.0, -3.15, 23.99, "H 1.75", 0.03, 0.97], [19.0, -2.53, 19.7, "H 1.34", 0.47, 4.81], [22.2, -2.23, 15.24, "H 1.26", 2.38, 7.42], [26.2, -1.91, 11.51, "H 1.90", 9.29, 4.22], [35.1, -1.3, 8.64, "Si 1.96", 7.45, 8.9], [46.5, -0.7, 3.78, "H 1.57", 11.1, 10.07], [110.0, 0.07, 0.01, "Si 3.14", 4.81, 15.12], [193.6, -0.26, 0.34, "Si 2.84", 2.99, 13.67], [268.4, -2.12, 2.2, "Cl 3.38", 2.4, 11.42], [308.0, -3.41, 2.23, "Cl 3.98", 1.92, 11.53], [349.8, null, null, null, 1.86, 11.24]]}}, "the_hardest_collision": {"about": "The step with the greatest force on the projectile, before anything had left. Its potential energy counts from the slab at rest and the projectile far away, and is a single point in each method on r²SCAN's structures. ", "fs": 22.2, "depth_Å": -2.23, "nearest_atom": "H", "distance_Å": 1.26, "r²SCAN_force_eV_per_Å": 17.7, "the_projectile's_kinetic_energy_eV": 15.24, "potential_energy_eV": {"r²SCAN": 7.42, "r²SCAN+rVV10": 7.29, "PBEsol": 7.03, "RPBE": 7.66}, "the_methods'_spread": "0.63 eV, which is 3% of the impact's energy"}, "afterwards": {"about": "The slab was relaxed in r²SCAN to forces of 0.07 eV/Å, which can leave a few tenths of an eV of strain. The lasting energy is that of this slab, and of each atom or group that was taken out, relaxed and at rest, over the untouched slab's and the free projectile's. The other methods' are single points on r²SCAN's structures. One k-point couples the damage to its periodic images, so each method's value includes +0.11 eV, by which a shifted 2×2 mesh changes r²SCAN's on the same structures.", "lasting_energy_eV (negative is downhill)": {"r²SCAN": 9.24, "r²SCAN+rVV10": 9.19, "PBEsol": 7.96, "RPBE": 8.25}, "methods_on_its_sign": "they agree", "starting_places_with_no_like_atom_within_1_Å": "1 Si and 1 H", "net_moment_before_and_after_μB": [0.0, 1.0], "the_furthest_moves_of_over_1_Å": ["Si from -0.09 -0.03 0.00 to -0.08 -0.02 -4.52"]}, "starting_structure": {"about": "36 atoms at and beneath the first contact, relaxed in r²SCAN. All places are in Cartesian Å, with x and y from the aim, and z from the host's top. The line of flight crosses x = y = 0 at z = 0.00.", "cell": [[-5.766, 9.986, 0.0], [-5.766, -9.986, 0.0], [0.0, 0.0, 27.7]], "r²SCAN_gap_on_these_k-points_eV": 1.69, "atoms": ["Cl 3.75 -0.03 2.02", "Cl 1.83 3.30 2.02", "Cl 1.83 -3.36 2.02", "Cl -2.02 3.30 2.02", "Cl -2.02 -3.36 2.02", "Cl -3.94 -0.03 2.02", "H -0.09 -0.03 1.49", "Si -0.09 -0.03 0.00", "Si 5.67 3.30 0.00", "Si 3.75 -0.03 -0.05", "Si 1.83 3.29 -0.05", "Si 1.83 -3.36 -0.05", "Si -2.02 3.29 -0.05", "Si -2.02 -3.36 -0.05", "Si -3.94 -0.03 -0.05", "Si 1.82 1.07 -0.80", "Si -0.09 -2.24 -0.80", "Si -2.00 1.07 -0.80", "Si 3.76 -2.26 -0.80", "Si -0.09 4.42 -0.80", "Si -3.95 -2.26 -0.80", "Si 5.67 1.09 -0.80", "Si 3.76 4.40 -0.80", "Si 1.82 -5.59 -0.80", "Si 1.83 1.07 -3.15", "Si -0.09 -2.25 -3.15", "Si -2.02 1.08 -3.15", "Si 3.75 -2.25 -3.15", "Si -0.09 4.41 -3.15", "Si -3.94 -2.25 -3.15", "Si 1.83 -1.14 -3.94", "Si -0.09 2.19 -3.94", "Si -2.02 -1.14 -3.94", "Si 3.75 2.19 -3.94", "Si -0.09 -4.47 -3.94", "Si -3.94 2.19 -3.94"]}, "run_times": ["r²SCAN relaxation in VASP (90 atoms): 282 s on 32 vCPUs (AMD EPYC).", "single points of a free atom or molecule in VASP, in several spin states (r²SCAN), 2 runs (1 atoms): 30 to 32 s each on 16 vCPUs (AMD EPYC).", "a leg of a r²SCAN trajectory in VASP, 2 runs (91 atoms): 7,214 to 7,263 s each on 32 vCPUs (AMD EPYC, Intel Xeon).", "r²SCAN relaxation in VASP, after an impact (89 atoms): 1,515 s on 32 vCPUs (AMD EPYC).", "single points in VASP (r²SCAN, r²SCAN+rVV10, PBEsol, RPBE), 3 runs (89 to 91 atoms): 118 to 410 s each on 32 vCPUs (AMD EPYC).", "single points of a free atom or molecule in VASP, in several spin states (r²SCAN, r²SCAN+rVV10, PBEsol, RPBE), 2 runs (1 atoms): 54 to 65 s each on 16 vCPUs (AMD EPYC).", "single point in VASP (r²SCAN), 2 runs (89 to 90 atoms): 126 to 255 s each on 32 vCPUs (AMD EPYC).", "r²SCAN single point in VASP, with Bader's charges by critic2 (90 atoms): 120 s on 32 vCPUs (Intel Xeon)."]}